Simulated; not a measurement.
{"material": "amorphous Si₄₁Al₃₆Y₂₃ oxynitride with 39% N", "family": "silicate, aluminate and oxynitride glasses", "design": {"Al": 36, "Mg": 0, "Sr": 0, "La": 0, "Y": 23, "Sc": 0, "Ta": 0, "Ti": 0, "nitrogen": 39}, "nominal_atomic_percent": {"Si": 16.89, "Al": 14.83, "Y": 9.48, "O": 35.86, "N": 22.93}, "method": "One small cell of this glass, which a learned potential quenched from the melt. r²SCAN in the DFT code relaxed the atoms without spin, in a cell whose volume the potential had set, and HSE06 was run on the result. A gap lies between a cell's highest filled and lowest empty levels at Γ, so tail and defect states count. The formation energy is from the elements' crystals and O₂ and N₂ molecules, with no correction. The quench is many orders of magnitude faster than any real melt's, and the glass has no hydrogen or pores, so a deposited film may be denser or lighter. This composition may crystallise, unmix or lose nitrogen when it is really melted.", "check_against_measurements": "None of these values has been checked against measurements.", "atoms_in_the_cell": {"Al": 12, "N": 18, "O": 29, "Si": 13, "Y": 8}, "shows_crystalline_order": false, "formation_energy_ev_per_atom": -2.449, "r2scan_gap_ev": 3.376, "hse06_gap_ev": 4.18, "relaxation": {"converged": true, "steps": 8, "energy_change_ev": -0.112, "largest_force_left_ev_per_angstrom": 0.032}, "structure_from_the_learned_potential": {"cubic_cell_side_angstrom": 9.955, "positions_angstrom": {"Al": [[9.188, 1.17, 9.085], [0.517, 7.522, 3.828], [7.185, 8.469, 0.147], [8.384, 3.702, 7.298], [5.61, 3.056, 6.127], [4.702, 4.627, 3.279], [7.654, 3.493, 4.449], [7.682, 8.152, 3.214], [0.065, 1.353, 6.075], [9.65, 5.67, 9.525], [6.089, 1.072, 8.835], [0.126, 5.348, 6.087]], "N": [[3.743, 8.122, 1.229], [8.701, 9.511, 0.216], [0.652, 9.864, 8.558], [6.478, 8.25, 1.837], [5.109, 7.072, 3.883], [4.223, 0.064, 5.318], [3.512, 9.531, 8.143], [0.194, 7.082, 5.623], [6.398, 9.853, 7.161], [6.065, 4.497, 4.59], [2.129, 8.475, 3.571], [2.627, 3.335, 1.349], [6.86, 1.944, 5.165], [4.958, 2.133, 0.201], [4.887, 1.903, 7.547], [2.382, 2.156, 8.86], [3.452, 0.754, 2.382], [7.765, 6.349, 3.504]], "O": [[1.755, 0.978, 6.496], [3.846, 5.881, 6.346], [0.092, 2.174, 0.452], [7.336, 7.218, 8.842], [8.84, 4.101, 5.611], [8.498, 5.255, 0.872], [4.943, 2.921, 2.68], [5.682, 9.408, 9.609], [1.581, 4.409, 6.09], [9.21, 5.235, 7.833], [3.107, 4.963, 3.938], [9.376, 2.25, 7.512], [8.824, 0.064, 6.142], [4.294, 7.063, 8.988], [7.055, 9.279, 4.48], [0.47, 7.261, 9.615], [0.412, 1.597, 4.344], [3.848, 3.222, 5.616], [7.558, 1.938, 9.277], [0.332, 6.048, 2.74], [6.653, 3.941, 7.363], [4.921, 5.64, 1.729], [4.132, 4.366, 8.803], [6.82, 6.768, 6.063], [8.44, 3.831, 2.894], [1.315, 9.416, 1.155], [7.434, 1.407, 2.242], [1.089, 4.581, 9.703], [9.314, 8.713, 3.11]], "Si": [[5.117, 7.296, 2.183], [8.808, 5.43, 2.527], [2.089, 0.62, 8.081], [3.061, 4.682, 5.549], [4.226, 8.606, 9.484], [4.709, 0.276, 6.903], [3.867, 2.226, 1.55], [1.49, 3.01, 0.146], [2.654, 9.167, 2.137], [6.446, 6.178, 4.576], [0.3, 8.869, 9.882], [7.246, 0.381, 5.763], [4.035, 2.735, 8.803]], "Y": [[9.518, 0.811, 2.381], [5.692, 5.898, 7.809], [5.701, 0.585, 3.251], [3.056, 5.613, 0.373], [3.435, 7.866, 5.211], [2.659, 1.538, 4.539], [7.019, 3.13, 1.101], [8.532, 7.905, 7.015]]}}, "structure_relaxed_by_dft": {"cubic_cell_side_angstrom": 9.955, "positions_angstrom": {"Al": [[9.196, 1.156, 9.092], [0.525, 7.516, 3.819], [7.199, 8.458, 0.16], [8.402, 3.717, 7.267], [5.626, 3.053, 6.129], [4.684, 4.623, 3.291], [7.649, 3.502, 4.443], [7.678, 8.158, 3.221], [0.059, 1.326, 6.072], [9.629, 5.675, 9.509], [6.096, 1.068, 8.842], [0.16, 5.342, 6.071]], "N": [[3.735, 8.148, 1.215], [8.71, 9.498, 0.223], [0.651, 9.86, 8.557], [6.478, 8.229, 1.84], [5.079, 7.096, 3.895], [4.23, 0.114, 5.292], [3.527, 9.542, 8.133], [0.223, 7.074, 5.609], [6.397, 9.834, 7.161], [6.049, 4.503, 4.601], [2.134, 8.455, 3.571], [2.646, 3.373, 1.302], [6.876, 1.945, 5.174], [4.956, 2.117, 0.205], [4.919, 1.913, 7.561], [2.395, 2.138, 8.864], [3.404, 0.779, 2.392], [7.755, 6.359, 3.514]], "O": [[1.75, 0.961, 6.492], [3.88, 5.888, 6.34], [0.11, 2.157, 0.46], [7.359, 7.204, 8.85], [8.864, 4.107, 5.586], [8.477, 5.259, 0.857], [4.93, 2.907, 2.685], [5.697, 9.401, 9.608], [1.612, 4.404, 6.123], [9.217, 5.253, 7.806], [3.108, 4.956, 3.974], [9.362, 2.24, 7.504], [8.82, 0.034, 6.14], [4.292, 7.079, 8.98], [7.044, 9.287, 4.486], [0.486, 7.248, 9.621], [0.396, 1.597, 4.348], [3.867, 3.216, 5.646], [7.565, 1.931, 9.292], [0.298, 6.063, 2.712], [6.674, 3.963, 7.349], [4.871, 5.654, 1.741], [4.139, 4.366, 8.798], [6.819, 6.767, 6.066], [8.401, 3.844, 2.876], [1.303, 9.399, 1.165], [7.431, 1.39, 2.26], [1.071, 4.567, 9.662], [9.313, 8.719, 3.132]], "Si": [[5.095, 7.309, 2.194], [8.778, 5.438, 2.515], [2.09, 0.613, 8.076], [3.094, 4.678, 5.579], [4.242, 8.615, 9.479], [4.72, 0.295, 6.89], [3.86, 2.228, 1.547], [1.488, 3.008, 0.123], [2.646, 9.172, 2.145], [6.429, 6.184, 4.575], [0.305, 8.861, 9.882], [7.249, 0.378, 5.772], [4.037, 2.729, 8.807]], "Y": [[9.525, 0.795, 2.388], [5.709, 5.924, 7.803], [5.672, 0.584, 3.301], [3.027, 5.606, 0.338], [3.413, 7.879, 5.231], [2.65, 1.577, 4.561], [7.011, 3.095, 1.112], [8.566, 7.872, 6.99]]}}, "run_times": ["a learned potential's quench at 7 K/ps in LAMMPS, 4 melts to a run, 4 runs (398 atoms): 4,064 to 5,175 s each on 4 vCPUs (AMD EPYC).", "a learned potential's quench of 6 small cells in LAMMPS (80 atoms): 308 s on 4 vCPUs (AMD EPYC).", "r²SCAN relaxation, 6 runs (78 to 80 atoms): 30 to 66 s each on 16 vCPUs (Intel Xeon).", "r²SCAN single point, 6 runs (78 to 80 atoms): 6 to 21 s each on 16 vCPUs (AMD EPYC, Intel Xeon).", "HSE06 single point, 6 runs (78 to 80 atoms): 20 to 33 s each on 16 vCPUs (Intel Xeon)."]}